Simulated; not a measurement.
{"series": "Thermal ALD from Ru(CO)5 and AlH(CH3)2", "what_changes": "the film or its face", "about": "These values are gathered from the members' own records, and the series may have further members that aren't given here. A pair of members is compared in the methods that have both. The methods disagree on it if two put it in opposite orders, each by more than any stated margin, and it's otherwise too close to tell if one is within that margin. Signs are counted likewise. A percentage is null where the mean size is within the margin. Agreement between methods doesn't show that they're right.", "quantities": [{"quantity": "the lowest temperature at which the precursor by itself goes on depositing its metal, or a carbide, nitride, oxide or phosphide of it, in K", "methods_and_checks": ["Our own mean-field simulations of thermal ALD on one face of the film, every 25 °C from 50 to 650 °C, with rate constants from plane-wave DFT: rev-vdW-DF2's structures and vibrations, and each functional's single points. Doses are 10 Pa of the precursor for 2 s and 100 Pa of each co-reactant for 10 s. optB88-vdW is close kin to rev-vdW-DF2, and RPBE has no dispersion, which can give a molecule a false barrier to landing. The model has only the film's own surface and buries free carbon only where a quantity says so, so it can miss the decomposition that ends a real window. It assumes that by-products never return, so that an uphill cycle can run, that a dose of Si or B limits itself, and that just one layer of a compound film can react in a cycle, and mixes freely. It also assumes that H and a co-reactant's own species don't crowd the precursor's, though in DFT's layers they do. Many windows rest on that, so a note gives rev-vdW-DF2's value with shared crowding where it differs. Each cycle has its own list of steps, whose choice can change a carbon-bearing precursor's growth hundreds of times, and decide whether there is any. A full layer can jam, since a step's products need their whole size in it, which can give a false lack of growth. Growth can be very sensitive to those sizes: making one residue 7% smaller cut one cycle's a hundredfold, and giving fragments that differ only in H their own sizes, in place of one, moved some onsets by over 200 K, in several functionals alike. Growth counts as the film's where it's near its composition, the precursor doesn't go on depositing with its residues, and no one foreign solid stays favoured, with over one atom a nm² of its foreign elements on the face, through all the doses (in unlimited growth, the precursor's) of the last cycle, or of most of the last ones where they swing. One usually is after some dose, so a real film may be impure. Growth doesn't count as self-limited where a longer dose of the precursor, or of a co-reactant with Al or Zn, was found to raise the deposit steeply, to several layers. All four functionals put every checked deposition from a halide, a carbonyl or RuO4 too far uphill, by about half of its enthalpy's mean size, so a lack of growth, or etching, may be false even where they agree. This model missed our pass mark against published processes (70% of each outcome right, and temperatures within 50 K, better than guessing their median and 75% in order). So did an earlier version, whose cases guided its changes. It ran at its own doses, on flat faces, and is fitted to no case, but wasn't built blind to any. Growth counted, self-limited or not, at any temperature that the paper tried, unless one foreign solid stayed favoured. The figures are rev-vdW-DF2's. Its new cases are too few for a pass. Of 6 processes that grew the metal, it grew it in 3, but all of those are just old cases with one more dose. In 6 that grew an oxide or a nitride, it grew no metal, but nothing else either. For 7 precursors, its temperatures of decomposition were a mean 219 K from the published ones (42% of the absolute temperature; +162 K with its sign), or 120 K (23%; +40 K) if their carbon can become graphite, against 85 K for guessing their median. Many of the published ones are only upper bounds, and one is disputed. On the old cases, which are no test of the changes, it grew the metal in 19 of the 24 that did (RPBE in 4, and rev-vdW-DF2 in 2 if every adsorbate crowds every other), and wrongly in 3 of the 11 that didn't. It was off by 78 K (16%; +58 K) in 18 lowest reported temperatures of growth, against 47 K for guessing, and by 267 K (50%; +255 K) in 8 of decomposition, or 126 K (24%; +37 K) with graphite, against 86 K. Temperatures outside 50 to 650 °C count as those ends, and without graphite 9 of the 15 precursors didn't decompose below 650 °C. Most of the processes that grew the metal burn the ligands of Ru, Rh or Ir, and none confirms the model's growth from a chloride, or of a silicide or an aluminide. The model also missed our pass mark on published processes for Co, Cu, Ni, Pt, W and four nitrides, with no silicide or aluminide among them. They were listed beforehand, but the model was then changed after runs on closely related cycles, and a few weren't calculated. In rev-vdW-DF2 it grew the metal in 13 of 15 that did (7 if every adsorbate crowds every other, and 4 in RPBE), though two of those were only a Cu precursor's own decomposition. The count stayed at 13 until more of nitrogen's steps were added, which made it 14, but that came after these results had been seen, so the gain is no test. It grew the metal in just 2 of 12 more that had been set aside as poorer tests. It grew a conducting nitride in 2 of 10 that did, and only from 450 °C. Of 28 that gave an oxide, another nitride or nothing, it wrongly grew the conductor in 11 (4 with that crowding), and nothing in 14. With O₂ or O₃ as the only co-reactant, all 12 processes of Co, Cu, Ni and W really gave oxides, but it gave the metal in 7. It was off by a mean 122 K (23% of the absolute temperature; +89 K with its sign) in 11 lowest reported temperatures of growth, most of all on the nitrides, against 79 K for guessing their median. In 11 temperatures of decomposition, many only bounds and none on Cu or Ni, it was off by 264 K (51%; +264 K), or 135 K (26%; +84 K) with graphite, against 66 K. Those figures count as 650 °C the 2 that didn't grow below that, and the 7 that didn't decompose (1 with graphite)."], "members": [{"member": "RuAl(100)", "note": "Any metal from the precursor by itself grows at this compound face's rates, though it would soon cover the face, so such growth may be false. The precursor's carbon has no sink in the model's main runs, so any that stays shuts the face, and limits the growth by assumption. A lack of deposition by the precursor alone, or a window's upper end, is therefore no sign that it's stable. In the other limit, if its carbon can also become graphite with no barrier, which may be too easy, the precursor alone first goes on depositing at 425 °C in rev-vdW-DF2. Only bare C atoms and chains become graphite, so any other fragments can jam the face, and delay that by over 100 K.", "rev-vdW-DF2": 698.0, "r²SCAN+rVV10": 773.0, "optB88-vdW": 698.0, "RPBE": 798.0}, {"member": "RuAl(110)", "note": "Perhaps lower in RPBE. Any metal from the precursor by itself grows at this compound face's rates, though it would soon cover the face, so such growth may be false. The precursor's carbon has no sink in the model's main runs, so any that stays shuts the face, and limits the growth by assumption. A lack of deposition by the precursor alone, or a window's upper end, is therefore no sign that it's stable. In the other limit, if its carbon can also become graphite with no barrier, which may be too easy, the precursor alone first goes on depositing at 125 °C in rev-vdW-DF2. Only bare C atoms and chains become graphite, so any other fragments can jam the face, and delay that by over 100 K.", "rev-vdW-DF2": 398.0, "r²SCAN+rVV10": 423.0, "optB88-vdW": 373.0, "RPBE": 323.0}], "agreement": {"margin": 25.0, "all methods but RPBE": {"on_each_member's_sign": {"agree": 2, "disagree": 0}, "on_each_pair's_order": {"agree": 1, "disagree": 0}}, "all methods": {"on_each_member's_sign": {"agree": 2, "disagree": 0}, "on_each_pair's_order": {"agree": 1, "disagree": 0}}, "r²SCAN+rVV10 against rev-vdW-DF2": {"on_each_member's_sign": {"agree": 2, "disagree": 0}, "on_each_pair's_order": {"agree": 1, "disagree": 0}, "mean_difference": 50.0, "mean_absolute_difference_as_percent_of_the_mean_size": 9.1, "mean_absolute_difference_in_changes_between_members_as_percent_of_their_mean_size": 16.7}, "optB88-vdW against rev-vdW-DF2": {"on_each_member's_sign": {"agree": 2, "disagree": 0}, "on_each_pair's_order": {"agree": 1, "disagree": 0}, "mean_difference": -12.5, "mean_absolute_difference_as_percent_of_the_mean_size": 2.3, "mean_absolute_difference_in_changes_between_members_as_percent_of_their_mean_size": 8.3}, "RPBE against rev-vdW-DF2": {"on_each_member's_sign": {"agree": 2, "disagree": 0}, "on_each_pair's_order": {"agree": 1, "disagree": 0}, "mean_difference": 12.5, "mean_absolute_difference_as_percent_of_the_mean_size": 16.0, "mean_absolute_difference_in_changes_between_members_as_percent_of_their_mean_size": 58.3}}}, {"quantity": "the lowest temperature at which the precursor by itself goes on depositing if its carbon can also become graphite with no barrier, in K", "methods_and_checks": ["Our own mean-field simulations of thermal ALD on one face of the film, every 25 °C from 50 to 650 °C, with rate constants from plane-wave DFT: rev-vdW-DF2's structures and vibrations, and each functional's single points. Doses are 10 Pa of the precursor for 2 s and 100 Pa of each co-reactant for 10 s. optB88-vdW is close kin to rev-vdW-DF2, and RPBE has no dispersion, which can give a molecule a false barrier to landing. The model has only the film's own surface and buries free carbon only where a quantity says so, so it can miss the decomposition that ends a real window. It assumes that by-products never return, so that an uphill cycle can run, that a dose of Si or B limits itself, and that just one layer of a compound film can react in a cycle, and mixes freely. It also assumes that H and a co-reactant's own species don't crowd the precursor's, though in DFT's layers they do. Many windows rest on that, so a note gives rev-vdW-DF2's value with shared crowding where it differs. Each cycle has its own list of steps, whose choice can change a carbon-bearing precursor's growth hundreds of times, and decide whether there is any. A full layer can jam, since a step's products need their whole size in it, which can give a false lack of growth. Growth can be very sensitive to those sizes: making one residue 7% smaller cut one cycle's a hundredfold, and giving fragments that differ only in H their own sizes, in place of one, moved some onsets by over 200 K, in several functionals alike. Growth counts as the film's where it's near its composition, the precursor doesn't go on depositing with its residues, and no one foreign solid stays favoured, with over one atom a nm² of its foreign elements on the face, through all the doses (in unlimited growth, the precursor's) of the last cycle, or of most of the last ones where they swing. One usually is after some dose, so a real film may be impure. Growth doesn't count as self-limited where a longer dose of the precursor, or of a co-reactant with Al or Zn, was found to raise the deposit steeply, to several layers. All four functionals put every checked deposition from a halide, a carbonyl or RuO4 too far uphill, by about half of its enthalpy's mean size, so a lack of growth, or etching, may be false even where they agree. This model missed our pass mark against published processes (70% of each outcome right, and temperatures within 50 K, better than guessing their median and 75% in order). So did an earlier version, whose cases guided its changes. It ran at its own doses, on flat faces, and is fitted to no case, but wasn't built blind to any. Growth counted, self-limited or not, at any temperature that the paper tried, unless one foreign solid stayed favoured. The figures are rev-vdW-DF2's. Its new cases are too few for a pass. Of 6 processes that grew the metal, it grew it in 3, but all of those are just old cases with one more dose. In 6 that grew an oxide or a nitride, it grew no metal, but nothing else either. For 7 precursors, its temperatures of decomposition were a mean 219 K from the published ones (42% of the absolute temperature; +162 K with its sign), or 120 K (23%; +40 K) if their carbon can become graphite, against 85 K for guessing their median. Many of the published ones are only upper bounds, and one is disputed. On the old cases, which are no test of the changes, it grew the metal in 19 of the 24 that did (RPBE in 4, and rev-vdW-DF2 in 2 if every adsorbate crowds every other), and wrongly in 3 of the 11 that didn't. It was off by 78 K (16%; +58 K) in 18 lowest reported temperatures of growth, against 47 K for guessing, and by 267 K (50%; +255 K) in 8 of decomposition, or 126 K (24%; +37 K) with graphite, against 86 K. Temperatures outside 50 to 650 °C count as those ends, and without graphite 9 of the 15 precursors didn't decompose below 650 °C. Most of the processes that grew the metal burn the ligands of Ru, Rh or Ir, and none confirms the model's growth from a chloride, or of a silicide or an aluminide. The model also missed our pass mark on published processes for Co, Cu, Ni, Pt, W and four nitrides, with no silicide or aluminide among them. They were listed beforehand, but the model was then changed after runs on closely related cycles, and a few weren't calculated. In rev-vdW-DF2 it grew the metal in 13 of 15 that did (7 if every adsorbate crowds every other, and 4 in RPBE), though two of those were only a Cu precursor's own decomposition. The count stayed at 13 until more of nitrogen's steps were added, which made it 14, but that came after these results had been seen, so the gain is no test. It grew the metal in just 2 of 12 more that had been set aside as poorer tests. It grew a conducting nitride in 2 of 10 that did, and only from 450 °C. Of 28 that gave an oxide, another nitride or nothing, it wrongly grew the conductor in 11 (4 with that crowding), and nothing in 14. With O₂ or O₃ as the only co-reactant, all 12 processes of Co, Cu, Ni and W really gave oxides, but it gave the metal in 7. It was off by a mean 122 K (23% of the absolute temperature; +89 K with its sign) in 11 lowest reported temperatures of growth, most of all on the nitrides, against 79 K for guessing their median. In 11 temperatures of decomposition, many only bounds and none on Cu or Ni, it was off by 264 K (51%; +264 K), or 135 K (26%; +84 K) with graphite, against 66 K. Those figures count as 650 °C the 2 that didn't grow below that, and the 7 that didn't decompose (1 with graphite)."], "members": [{"member": "RuAl(100)", "note": "Any metal from the precursor by itself grows at this compound face's rates, though it would soon cover the face, so such growth may be false. The precursor's carbon has no sink in the model's main runs, so any that stays shuts the face, and limits the growth by assumption. A lack of deposition by the precursor alone, or a window's upper end, is therefore no sign that it's stable. In the other limit, if its carbon can also become graphite with no barrier, which may be too easy, the precursor alone first goes on depositing at 425 °C in rev-vdW-DF2. Only bare C atoms and chains become graphite, so any other fragments can jam the face, and delay that by over 100 K.", "rev-vdW-DF2": 698.0, "r²SCAN+rVV10": 773.0, "optB88-vdW": 698.0, "RPBE": 798.0}, {"member": "RuAl(110)", "note": "Perhaps lower in RPBE. Any metal from the precursor by itself grows at this compound face's rates, though it would soon cover the face, so such growth may be false. The precursor's carbon has no sink in the model's main runs, so any that stays shuts the face, and limits the growth by assumption. A lack of deposition by the precursor alone, or a window's upper end, is therefore no sign that it's stable. In the other limit, if its carbon can also become graphite with no barrier, which may be too easy, the precursor alone first goes on depositing at 125 °C in rev-vdW-DF2. Only bare C atoms and chains become graphite, so any other fragments can jam the face, and delay that by over 100 K.", "rev-vdW-DF2": 398.0, "r²SCAN+rVV10": 423.0, "optB88-vdW": 373.0, "RPBE": 323.0}], "agreement": {"margin": 25.0, "all methods but RPBE": {"on_each_member's_sign": {"agree": 2, "disagree": 0}, "on_each_pair's_order": {"agree": 1, "disagree": 0}}, "all methods": {"on_each_member's_sign": {"agree": 2, "disagree": 0}, "on_each_pair's_order": {"agree": 1, "disagree": 0}}, "r²SCAN+rVV10 against rev-vdW-DF2": {"on_each_member's_sign": {"agree": 2, "disagree": 0}, "on_each_pair's_order": {"agree": 1, "disagree": 0}, "mean_difference": 50.0, "mean_absolute_difference_as_percent_of_the_mean_size": 9.1, "mean_absolute_difference_in_changes_between_members_as_percent_of_their_mean_size": 16.7}, "optB88-vdW against rev-vdW-DF2": {"on_each_member's_sign": {"agree": 2, "disagree": 0}, "on_each_pair's_order": {"agree": 1, "disagree": 0}, "mean_difference": -12.5, "mean_absolute_difference_as_percent_of_the_mean_size": 2.3, "mean_absolute_difference_in_changes_between_members_as_percent_of_their_mean_size": 8.3}, "RPBE against rev-vdW-DF2": {"on_each_member's_sign": {"agree": 2, "disagree": 0}, "on_each_pair's_order": {"agree": 1, "disagree": 0}, "mean_difference": 12.5, "mean_absolute_difference_as_percent_of_the_mean_size": 16.0, "mean_absolute_difference_in_changes_between_members_as_percent_of_their_mean_size": 58.3}}}, {"quantity": "the width of the film's window of self-limited growth up to 400 °C, in K (25 for each temperature in it)", "methods_and_checks": ["Our own mean-field simulations of thermal ALD on one face of the film, every 25 °C from 50 to 650 °C, with rate constants from plane-wave DFT: rev-vdW-DF2's structures and vibrations, and each functional's single points. Doses are 10 Pa of the precursor for 2 s and 100 Pa of each co-reactant for 10 s. optB88-vdW is close kin to rev-vdW-DF2, and RPBE has no dispersion, which can give a molecule a false barrier to landing. The model has only the film's own surface and buries free carbon only where a quantity says so, so it can miss the decomposition that ends a real window. It assumes that by-products never return, so that an uphill cycle can run, that a dose of Si or B limits itself, and that just one layer of a compound film can react in a cycle, and mixes freely. It also assumes that H and a co-reactant's own species don't crowd the precursor's, though in DFT's layers they do. Many windows rest on that, so a note gives rev-vdW-DF2's value with shared crowding where it differs. Each cycle has its own list of steps, whose choice can change a carbon-bearing precursor's growth hundreds of times, and decide whether there is any. A full layer can jam, since a step's products need their whole size in it, which can give a false lack of growth. Growth can be very sensitive to those sizes: making one residue 7% smaller cut one cycle's a hundredfold, and giving fragments that differ only in H their own sizes, in place of one, moved some onsets by over 200 K, in several functionals alike. Growth counts as the film's where it's near its composition, the precursor doesn't go on depositing with its residues, and no one foreign solid stays favoured, with over one atom a nm² of its foreign elements on the face, through all the doses (in unlimited growth, the precursor's) of the last cycle, or of most of the last ones where they swing. One usually is after some dose, so a real film may be impure. Growth doesn't count as self-limited where a longer dose of the precursor, or of a co-reactant with Al or Zn, was found to raise the deposit steeply, to several layers. All four functionals put every checked deposition from a halide, a carbonyl or RuO4 too far uphill, by about half of its enthalpy's mean size, so a lack of growth, or etching, may be false even where they agree. This model missed our pass mark against published processes (70% of each outcome right, and temperatures within 50 K, better than guessing their median and 75% in order). So did an earlier version, whose cases guided its changes. It ran at its own doses, on flat faces, and is fitted to no case, but wasn't built blind to any. Growth counted, self-limited or not, at any temperature that the paper tried, unless one foreign solid stayed favoured. The figures are rev-vdW-DF2's. Its new cases are too few for a pass. Of 6 processes that grew the metal, it grew it in 3, but all of those are just old cases with one more dose. In 6 that grew an oxide or a nitride, it grew no metal, but nothing else either. For 7 precursors, its temperatures of decomposition were a mean 219 K from the published ones (42% of the absolute temperature; +162 K with its sign), or 120 K (23%; +40 K) if their carbon can become graphite, against 85 K for guessing their median. Many of the published ones are only upper bounds, and one is disputed. On the old cases, which are no test of the changes, it grew the metal in 19 of the 24 that did (RPBE in 4, and rev-vdW-DF2 in 2 if every adsorbate crowds every other), and wrongly in 3 of the 11 that didn't. It was off by 78 K (16%; +58 K) in 18 lowest reported temperatures of growth, against 47 K for guessing, and by 267 K (50%; +255 K) in 8 of decomposition, or 126 K (24%; +37 K) with graphite, against 86 K. Temperatures outside 50 to 650 °C count as those ends, and without graphite 9 of the 15 precursors didn't decompose below 650 °C. Most of the processes that grew the metal burn the ligands of Ru, Rh or Ir, and none confirms the model's growth from a chloride, or of a silicide or an aluminide. The model also missed our pass mark on published processes for Co, Cu, Ni, Pt, W and four nitrides, with no silicide or aluminide among them. They were listed beforehand, but the model was then changed after runs on closely related cycles, and a few weren't calculated. In rev-vdW-DF2 it grew the metal in 13 of 15 that did (7 if every adsorbate crowds every other, and 4 in RPBE), though two of those were only a Cu precursor's own decomposition. The count stayed at 13 until more of nitrogen's steps were added, which made it 14, but that came after these results had been seen, so the gain is no test. It grew the metal in just 2 of 12 more that had been set aside as poorer tests. It grew a conducting nitride in 2 of 10 that did, and only from 450 °C. Of 28 that gave an oxide, another nitride or nothing, it wrongly grew the conductor in 11 (4 with that crowding), and nothing in 14. With O₂ or O₃ as the only co-reactant, all 12 processes of Co, Cu, Ni and W really gave oxides, but it gave the metal in 7. It was off by a mean 122 K (23% of the absolute temperature; +89 K with its sign) in 11 lowest reported temperatures of growth, most of all on the nitrides, against 79 K for guessing their median. In 11 temperatures of decomposition, many only bounds and none on Cu or Ni, it was off by 264 K (51%; +264 K), or 135 K (26%; +84 K) with graphite, against 66 K. Those figures count as 650 °C the 2 that didn't grow below that, and the 7 that didn't decompose (1 with graphite)."], "members": [{"member": "RuAl(100)", "note": "Any metal from the precursor by itself grows at this compound face's rates, though it would soon cover the face, so such growth may be false. The precursor's carbon has no sink in the model's main runs, so any that stays shuts the face, and limits the growth by assumption. A lack of deposition by the precursor alone, or a window's upper end, is therefore no sign that it's stable. In the other limit, if its carbon can also become graphite with no barrier, which may be too easy, the precursor alone first goes on depositing at 425 °C in rev-vdW-DF2. Only bare C atoms and chains become graphite, so any other fragments can jam the face, and delay that by over 100 K. No calculated solid limits how fast AlH3 can leave, so that volatility is assumed.", "rev-vdW-DF2": 0.0, "r²SCAN+rVV10": 0.0, "optB88-vdW": 0.0, "RPBE": 0.0}, {"member": "RuAl(110)", "note": "Any metal from the precursor by itself grows at this compound face's rates, though it would soon cover the face, so such growth may be false. The precursor's carbon has no sink in the model's main runs, so any that stays shuts the face, and limits the growth by assumption. A lack of deposition by the precursor alone, or a window's upper end, is therefore no sign that it's stable. In the other limit, if its carbon can also become graphite with no barrier, which may be too easy, the precursor alone first goes on depositing at 125 °C in rev-vdW-DF2. Only bare C atoms and chains become graphite, so any other fragments can jam the face, and delay that by over 100 K.", "rev-vdW-DF2": 0.0, "r²SCAN+rVV10": 0.0, "optB88-vdW": 0.0, "RPBE": 0.0}], "agreement": {"margin": 25.0, "all methods but RPBE": {"on_each_member's_sign": {"agree": 0, "disagree": 0, "too_close_to_tell": 2}, "on_each_pair's_order": {"agree": 0, "disagree": 0, "too_close_to_tell": 1}}, "all methods": {"on_each_member's_sign": {"agree": 0, "disagree": 0, "too_close_to_tell": 2}, "on_each_pair's_order": {"agree": 0, "disagree": 0, "too_close_to_tell": 1}}, "r²SCAN+rVV10 against rev-vdW-DF2": {"on_each_member's_sign": {"agree": 0, "disagree": 0, "too_close_to_tell": 2}, "on_each_pair's_order": {"agree": 0, "disagree": 0, "too_close_to_tell": 1}, "mean_difference": 0.0, "mean_absolute_difference_as_percent_of_the_mean_size": null, "mean_absolute_difference_in_changes_between_members_as_percent_of_their_mean_size": null}, "optB88-vdW against rev-vdW-DF2": {"on_each_member's_sign": {"agree": 0, "disagree": 0, "too_close_to_tell": 2}, "on_each_pair's_order": {"agree": 0, "disagree": 0, "too_close_to_tell": 1}, "mean_difference": 0.0, "mean_absolute_difference_as_percent_of_the_mean_size": null, "mean_absolute_difference_in_changes_between_members_as_percent_of_their_mean_size": null}, "RPBE against rev-vdW-DF2": {"on_each_member's_sign": {"agree": 0, "disagree": 0, "too_close_to_tell": 2}, "on_each_pair's_order": {"agree": 0, "disagree": 0, "too_close_to_tell": 1}, "mean_difference": 0.0, "mean_absolute_difference_as_percent_of_the_mean_size": null, "mean_absolute_difference_in_changes_between_members_as_percent_of_their_mean_size": null}}}]}